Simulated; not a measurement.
{"formula": "NaLaCu2F8", "space_group": "I422", "property": "band gap", "method": {"name": "HSE06, without phonons or spin–orbit coupling", "program": "dft", "known_error": "In our tests on 44 magnetic insulators of 3d metals, HSE06 missed the measured gap, mostly an edge of absorption, by 0.7 eV on average, and was usually too wide."}, "notes": ["Whether the gap is direct is judged in the zone of the magnetic cell, which is twice as large as the crystal's primitive cell and folds its bands.", "Excitations within a partly filled d shell can absorb light far below this gap.", "The remaining notes are on the crystal's structure and ground state.", "r²SCAN can choose the wrong magnetic order, or give one to a crystal that really has none."], "values": {"band_gap_eV": 5.53, "gap_type": "indirect", "least_direct_gap_eV": 5.61, "sizes_of_the_largest_moments_within_atomic_spheres_μB": {"Cu": 0.81}}, "structure": {"cell": {"a": 5.503, "c": 10.535}, "sites": [["Na", "2a", 0, 0, 0], ["La", "2b", 0, 0, 0.5], ["Cu", "4d", 0, 0.5, 0.25], ["F", "16k", 0.1737, 0.3247, 0.6252]], "relaxed_in": "r²SCAN", "starting_structure": "a guess, made by putting other elements into another crystal's structure, and relaxing or resizing it with learned potentials"}, "ground_state": {"method": "r²SCAN", "program": "dft", "energy_above_hull_meV_per_atom": 14, "band_gap_eV": 2.4, "magnetic_order": "antiferromagnetic"}, "run_times": {"this_property": ["HSE06 single point with band energies (24 atoms, 32 k-points, bands at 1 k-point, spin-polarised): 83 s on 16 vCPUs (Intel Xeon)."]}}